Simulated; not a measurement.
{"formula": "Sr2PN3", "space_group": "Cmcm", "property": "Bader charges", "method": {"name": "r²SCAN, with Bader's analysis of the density", "program": "our DFT code", "known_error": "In our tests on over 100 crystals, our DFT code's and VASP's mean charges of an element differed by 0.01 e in the median, and by about 0.3 e at most, in perchlorates, where our DFT code's match a calculation with all the electrons."}, "notes": ["Sites are numbered by element in the order of the structure's list, and are given only where an element's atoms differ by 0.05 e or more.", "A Bader charge is not an oxidation state: in a salt it's usually smaller, and in an alloy it also counts how the atoms share the space.", "Our own script averages the atoms' charges, and gives any maximum of the density on a bond between two like atoms of a non-metal or metalloid to those atoms.", "The remaining notes are on the crystal's structure and ground state.", "The gap in r²SCAN is typically 20 to 30% too narrow, by our tests."], "caution": "The crystal's structure or ground state is in some doubt; see the notes after the results.", "values": {"mean_charges_e": {"Sr": 1.5, "P": 3.49, "N": -2.16}, "charges_of_unlike_sites_e": {"N1": -2.23, "N2": -2.13}, "mean_basin_volumes_Å3": {"Sr": 17.7, "P": 3.9, "N": 17.2}}, "structure": {"cell": {"a": 11.311, "b": 5.995, "c": 5.348}, "sites": [["Sr", "8g", 0.149, 0.2711, 0.25], ["P", "4c", 0, 0.8291, 0.25], ["N", "4a", 0, 0, 0], ["N", "8g", 0.1256, 0.697, 0.25]], "relaxed_in": "r²SCAN", "starting_structure": "a guess, made by putting other elements into another crystal's structure, and relaxing or resizing it with learned potentials"}, "ground_state": {"method": "r²SCAN", "program": "our DFT code", "energy_above_hull_meV_per_atom": 96, "magnetic_order": "none"}, "notes_on_the_results": {"notes": ["The remaining notes are on the crystal's structure and ground state.", "The crystal lies 96 meV per atom above another structure of this formula, one built by analogy with a form of Ca₂PN₃, in space group Cmce."]}, "run_times": {"this_property": ["Our DFT code, r²SCAN single point with Bader charges (12 atoms, 240 k-points): 17 s on 4 vCPUs (AMD EPYC)."]}}